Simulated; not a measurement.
{"formula": "Lu3SbO7", "space_group": "P-1", "property": "Bader charges", "method": {"name": "r²SCAN, with Bader's analysis of the density", "program": "our DFT code", "known_error": "In our tests on over 100 crystals, our DFT code's and VASP's mean charges of an element differed by 0.01 e in the median, and by about 0.3 e at most, in perchlorates, where our DFT code's match a calculation with all the electrons."}, "notes": ["Sites are numbered by element in the order of the structure's list, and are given only where an element's atoms differ by 0.05 e or more.", "A Bader charge is not an oxidation state: in a salt it's usually smaller, and in an alloy it also counts how the atoms share the space.", "Our own script averages the atoms' charges, and gives any maximum of the density on a bond between two like atoms of a non-metal or metalloid to those atoms.", "The values leave out spin–orbit coupling.", "The remaining notes are on the crystal's structure and ground state.", "The gap in r²SCAN is typically 20 to 30% too narrow, by our tests.", "With spin–orbit coupling a gap in r²SCAN is usually too narrow, so it needn't be nearer the real one than the gap without."], "caution": "The crystal's structure or ground state is in some doubt; see the notes after the results.", "structure": {"cell": {"a": 6.273, "b": 6.332, "c": 7.398, "alpha": 73.26, "beta": 89.72, "gamma": 81.72}, "sites": [["Lu", "2i", 0.2652, 0.4672, 0.3885], ["Lu", "2i", 0.2661, 0.4627, 0.8841], ["Lu", "2i", 0.4592, 0.9944, 0.2509], ["Sb", "1a", 0, 0, 0], ["Sb", "1b", 0, 0, 0.5], ["O", "2i", 0.0705, 0.663, 0.6139], ["O", "2i", 0.0759, 0.6762, 0.043], ["O", "2i", 0.1038, 0.9299, 0.2682], ["O", "2i", 0.2919, 0.0651, 0.5178], ["O", "2i", 0.2934, 0.0692, 0.9508], ["O", "2i", 0.4436, 0.3494, 0.1663], ["O", "2i", 0.457, 0.3605, 0.6574]], "relaxed_in": "r²SCAN", "starting_structure": "a guess, made by putting other elements into another crystal's structure, and relaxing or resizing it with learned potentials"}, "values": {"mean_charges_e": {"Lu": 2.23, "Sb": 3.08, "O": -1.4}, "charges_of_unlike_sites_e": {"O1": -1.41, "O2": -1.38, "O3": -1.36, "O4": -1.37, "O5": -1.38, "O6": -1.44, "O7": -1.42}, "mean_basin_volumes_Å3": {"Lu": 11.9, "Sb": 9.0, "O": 13.5}}, "ground_state": {"method": "r²SCAN", "program": "our DFT code", "energy_above_hull_meV_per_atom": 0, "magnetic_order": "none"}, "notes_on_the_results": {"notes": ["The remaining notes are on the crystal's structure and ground state.", "The ground state's band edges weren't searched for again with spin–orbit coupling, so its gap with that may be too wide."]}, "run_times": {"this_property": ["Our DFT code, r²SCAN single point with Bader charges (22 atoms, 144 k-points): 37 s on 16 vCPUs (Intel Xeon)."]}}